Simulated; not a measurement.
{"subject": "Diffusion of the O vacancy, at charge 0, along the (100) twin boundary of ZrO2 (monoclinic)", "series": ["Vacancies, alone or with a guest, diffusing along the (100) twin boundary of ZrO2 (monoclinic), in which the moving element or its charge changes", "Diffusion of the O vacancy, at charge 0, along grain boundaries of ZrO2 (monoclinic), in which the boundary changes"], "method": "Plane-wave PAW r²SCAN, at a cutoff of 540 eV, with no spin–orbit coupling, zero-point energy, tunnelling or entropy. The periodic cell has 384 sites and one defect, 10.7 Å from its images. Its size is fixed, as are the atoms at its second boundary, 20.3 Å away. The perfect crystal's cell has 240 sites, and meshes that are about as dense. A learned potential proposed the defect's forms and the hops between them, some of several atoms at once, within about 4.5 Å of the boundary. An optimiser of ours then relaxed on r²SCAN's forces the forms that might be lowest, and the forms and saddles of the lowest routes, aiming at 0.03 eV/Å, on 2 k-points and with a Gaussian smearing of 0.01 eV. Those runs had no spin. Hops in which atoms pass from site to site in a ring round the cell were left out. Each relaxed hop was traced from end to end, in steps that move no atom by more than about 0.7 Å, so a short one may have no points but its ends and its top. No frequencies were calculated. Each energy is a single point on 2 k-points, with a search for lower electronic states, extrapolated from a smearing of 0.01 eV. In the hybrids that search is the program's lighter one. The other methods are such single points on r²SCAN's deciding structures, on 2 k-points, scaled to their own volume of ZrO2: HSE06 (510 eV, lengths × 0.9964), DD-PBE0 (510 eV, lengths × 0.998) and PBEsol (510 eV, lengths × 0.9955). Lengths, charges and moments are r²SCAN's. DD-PBE0 is a dielectric-dependent hybrid, whose share of exact exchange, 0.206, is one over r²SCAN's electronic permittivity of the host. Levels are means over the k-points, counted from the perfect crystal's valence edge. One with little share near the defect is the host's. A route is a chain of hops that carries the defect on without end, at least partly along the named direction, and its migration barrier is its highest point over that defect's lowest form. Of the host's atoms only O was sent from site to site, so forms and routes with antisites weren't sought, though any that turned up count. They could raise or lower the barrier. The clean boundary has the crystal's composition, and a strongly bound defect may mean that a real one doesn't. Each migration barrier counts from the lowest state in its own cell, so where the boundary binds the mover it can have a higher one than the crystal and still carry more.", "known_errors": "In random cases with a gap, a second search, twice as hard and on another potential, changed the easiest direction's value by 0.14 eV on average (10% of the mean value), and by over 0.1 eV in 2 of 12, and the other direction's by 0.05 eV on average (3% of the mean value), and by over 0.1 eV in 1 of 10. In tests, mostly of metals' grain boundaries, a new search in a cell of about twice the area changed the easiest direction's value by 0.15 eV on average (8% of the mean value), and by over 0.1 eV in 7 of 12, and the other direction's by 0.13 eV on average (6% of the mean value), and by over 0.1 eV in 3 of 11. One ordered boundary or interface at 0 K isn't a real one, which is more disordered and has many routes.", "lab_check": "This sort missed its lab check, of migration barriers in oxides. The mean error of r²SCAN was 2.69 eV for 6 measured activation energies, none in HfO₂ (75% of their size, with all of ours too low). Differences between movers in one oxide were off by 2.33 eV, or 166% of their measured size. A measured one can include the cost of forming the defect, which a migration barrier doesn't.", "clean_boundary": {"method": "r²SCAN", "crystal": "monoclinic", "disorientation_deg": 180.0, "energy_J_m2": 0.067, "excess_volume_A": 0.01, "work_of_separation_J_m2": 3.38, "roomiest_hole_radius_A": 2.05, "roomiest_hole_radius_in_the_bulk_A": 2.04, "repeat_in_coincidence_cells": 1, "found_by": "A search of 5,232 trials on interatomic potentials, ranked by the learned PET-MAD, varied the grains' slide, the boundary's number of atoms and its repeat, at the crystal's composition. r²SCAN relaxed the lowest candidates, and this is the lowest of those that ended soundly, or the simplest that ties with it."}, "gap_of_the_perfect_crystal_eV": {"r²SCAN": 4.15, "HSE06": 5.25, "DD-PBE0": 5.58, "PBEsol": 3.64}, "doubts": ["Some of these results are doubtful; see the notes after them."], "in_the_perfect_crystal": [{"defect": "the O vacancy", "searched": {"PET-MAD": {"starts": 10, "forms": 2, "paths": 21}, "r²SCAN": {"forms": 2, "paths": 1, "further_tops_looked_at": 2}}, "forms": [{"form": "A", "emptiest_O_site_before_it_was_emptied": {"neighbours_A": {"Zr": [2.15, 2.17, 2.26, 2.27]}, "next_atom_beyond_those_A": 2.55, "Voronoi_volume_A3": 12.5}, "nearest_atom_to_that_site_now_A": 2.16, "levels": {"r²SCAN": {"highest_filled": {"eV": 2.51, "share_near_the_defect": 0.87}, "lowest_empty": {"eV": 4.13, "share_near_the_defect": 0.14}}, "HSE06": {"highest_filled": {"eV": 2.94, "share_near_the_defect": 0.88}, "lowest_empty": {"eV": 5.22, "share_near_the_defect": 0.15}}}, "over_the_lowest_form_eV": {"r²SCAN": 0.0}}, {"form": "B", "emptiest_O_site_before_it_was_emptied": {"neighbours_A": {"Zr": [2.05, 2.07, 2.16]}, "next_atom_beyond_those_A": 2.55, "Voronoi_volume_A3": 13.5}, "nearest_atom_to_that_site_now_A": 2.0, "levels": {"r²SCAN": {"highest_filled": {"eV": 3.08, "share_near_the_defect": 0.86}, "lowest_empty": {"eV": 4.29, "share_near_the_defect": 0.03}}}, "over_the_lowest_form_eV": {"r²SCAN": 0.06}}], "main_hops": [{"hop": 1, "between_forms": ["B", "B"], "atoms_that_move_A": [["O", 2.68]], "O_at_the_top": {"neighbours_A": {"Zr": [1.98, 2.25, 2.37]}, "next_atom_beyond_those_A": 2.67, "Voronoi_volume_A3": 14.6, "Bader_charge_e": -1.45, "moment_muB": -0.01}, "levels": {"r²SCAN": {"highest_filled": {"eV": 3.29, "share_near_the_defect": 0.85}, "lowest_empty": {"eV": 4.19, "share_near_the_defect": 0.51}}, "HSE06": {"highest_filled": {"eV": 3.89, "share_near_the_defect": 0.86}, "lowest_empty": {"eV": 5.27, "share_near_the_defect": 0.62}}}, "top_over_its_two_ends_eV": {"r²SCAN": [1.5, 1.5]}, "top_over_the_lowest_form_eV": {"r²SCAN": 1.56}}], "lowest_route_in_any_direction": {"hops_in_a_repeat": 2, "repeat_A": 5.33, "highest_hop": 1, "migration_barrier_eV": {"r²SCAN": 1.56, "HSE06": 1.73, "DD-PBE0": 1.71, "PBEsol": 1.42}}}], "at_the_boundary": [{"defect": "the O vacancy", "searched": {"PET-MAD": {"starts": 15, "forms": 3, "paths": 31}, "r²SCAN": {"forms": 3, "paths": 3, "further_tops_looked_at": 3}}, "forms": [{"form": "A", "emptiest_O_site_before_it_was_emptied": {"height_A": 0.26, "neighbours_A": {"Zr": [2.2, 2.2, 2.21, 2.24]}, "next_atom_beyond_those_A": 2.54, "Voronoi_volume_A3": 12.5}, "nearest_atom_to_that_site_now_A": 2.2, "levels": {"r²SCAN": {"highest_filled": {"eV": 2.5, "share_near_the_defect": 0.86}, "lowest_empty": {"eV": 4.12, "share_near_the_defect": 0.25}}, "HSE06": {"highest_filled": {"eV": 2.94, "share_near_the_defect": 0.88}, "lowest_empty": {"eV": 5.21, "share_near_the_defect": 0.28}}}, "over_the_lowest_form_eV": {"r²SCAN": 0.0}}, {"form": "B", "emptiest_O_site_before_it_was_emptied": {"height_A": 2.21, "neighbours_A": {"Zr": [2.07, 2.07, 2.14]}, "next_atom_beyond_those_A": 2.54, "Voronoi_volume_A3": 13.5}, "nearest_atom_to_that_site_now_A": 2.05, "levels": {"r²SCAN": {"highest_filled": {"eV": 3.14, "share_near_the_defect": 0.86}, "lowest_empty": {"eV": 4.3, "share_near_the_defect": 0.03}}, "HSE06": {"highest_filled": {"eV": 3.64, "share_near_the_defect": 0.87}, "lowest_empty": {"eV": 5.41, "share_near_the_defect": 0.03}}}, "over_the_lowest_form_eV": {"r²SCAN": 0.02}}, {"form": "C", "emptiest_O_site_before_it_was_emptied": {"height_A": 2.89, "neighbours_A": {"Zr": [2.06, 2.07, 2.16]}, "next_atom_beyond_those_A": 2.55, "Voronoi_volume_A3": 13.5}, "nearest_atom_to_that_site_now_A": 2.01, "levels": {"r²SCAN": {"highest_filled": {"eV": 3.09, "share_near_the_defect": 0.86}, "lowest_empty": {"eV": 4.29, "share_near_the_defect": 0.03}}}, "over_the_lowest_form_eV": {"r²SCAN": 0.03}}], "main_hops": [{"hop": 1, "between_forms": ["B", "B"], "atoms_that_move_A": [["O", 2.69]], "O_at_the_top": {"height_A": 2.28, "neighbours_A": {"Zr": [1.97, 2.21]}, "next_atom_beyond_those_A": 2.44, "Voronoi_volume_A3": 14.7, "Bader_charge_e": -1.45, "moment_muB": -0.01}, "levels": {"r²SCAN": {"highest_filled": {"eV": 3.26, "share_near_the_defect": 0.85}, "lowest_empty": {"eV": 4.19, "share_near_the_defect": 0.51}}, "HSE06": {"highest_filled": {"eV": 3.85, "share_near_the_defect": 0.86}, "lowest_empty": {"eV": 5.26, "share_near_the_defect": 0.6}}}, "top_over_its_two_ends_eV": {"r²SCAN": [1.37, 1.37]}, "top_over_the_lowest_form_eV": {"r²SCAN": 1.4}}, {"hop": 2, "between_forms": ["C", "C"], "atoms_that_move_A": [["O", 2.7]], "O_at_the_top": {"height_A": 2.78, "neighbours_A": {"Zr": [1.98, 2.21, 2.4]}, "next_atom_beyond_those_A": 2.67, "Voronoi_volume_A3": 14.6, "Bader_charge_e": -1.45, "moment_muB": -0.0}, "levels": {"r²SCAN": {"highest_filled": {"eV": 3.29, "share_near_the_defect": 0.85}, "lowest_empty": {"eV": 4.15, "share_near_the_defect": 0.61}}}, "top_over_its_two_ends_eV": {"r²SCAN": [1.51, 1.51]}, "top_over_the_lowest_form_eV": {"r²SCAN": 1.54}}, {"hop": 3, "between_forms": ["B", "C"], "atoms_that_move_A": [["O", 2.49]], "O_at_the_top": {"height_A": 2.54, "neighbours_A": {"Zr": [1.91, 1.92]}, "next_atom_beyond_those_A": 2.54, "Voronoi_volume_A3": 16.0, "Bader_charge_e": -1.27}, "levels": {"r²SCAN": {"highest_filled": {"eV": 4.21, "share_near_the_defect": 0.1}, "lowest_empty": {"eV": 4.29, "share_near_the_defect": 0.11}}, "HSE06": {"highest_filled": {"eV": 5.26, "share_near_the_defect": 0.11}, "lowest_empty": {"eV": 5.4, "share_near_the_defect": 0.04}}}, "top_over_its_two_ends_eV": {"r²SCAN": [2.7, 2.69]}, "top_over_the_lowest_form_eV": {"r²SCAN": 2.72}}], "lowest_route_along_[010]": {"hops_in_a_repeat": 4, "repeat_A": {"[010]": 5.23, "[001]": 5.33}, "highest_hop": 3, "migration_barrier_eV": {"r²SCAN": 2.72, "HSE06": 3.3, "DD-PBE0": 3.3, "PBEsol": 2.3}}, "lowest_route_along_[001]": {"hops_in_a_repeat": 2, "repeat_A": {"[010]": 0.0, "[001]": 5.33}, "highest_hop": 1, "migration_barrier_eV": {"r²SCAN": 1.4, "HSE06": 1.58, "DD-PBE0": 1.56, "PBEsol": 1.27}}}], "result": {"in the perfect crystal": {"migration_barrier_eV": {"r²SCAN": 1.56, "HSE06": 1.73, "DD-PBE0": 1.71, "PBEsol": 1.42}}, "along [010]": {"migration_barrier_eV": {"r²SCAN": 2.72, "HSE06": 3.3, "DD-PBE0": 3.3, "PBEsol": 2.3}}, "along [001]": {"migration_barrier_eV": {"r²SCAN": 1.4, "HSE06": 1.58, "DD-PBE0": 1.56, "PBEsol": 1.27}}, "segregation_energy_eV_negative_if_bound": {"r²SCAN": 0.04, "HSE06": 0.03, "DD-PBE0": 0.03, "PBEsol": 0.04}, "easiest_top_over_the_lowest_state_in_the_perfect_crystal_eV": {"r²SCAN": 1.43, "HSE06": 1.61, "DD-PBE0": 1.59, "PBEsol": 1.31}, "easiest_direction_less_the_perfect_crystal_eV": {"r²SCAN": -0.16, "HSE06": -0.15, "DD-PBE0": -0.15, "PBEsol": -0.15}, "agreement": "The methods agree on the sign. In r²SCAN, HSE06, DD-PBE0 and PBEsol the migration barrier is lower along the boundary. They span 0.01 eV, or 6% of the largest.", "with_the_segregation_energy_counted": {"about": "That difference plus the segregation energy is the change in the activation energy of the flux that this defect carries, while it's dilute and in equilibrium with the perfect crystal. A strongly bound one soon fills its sites, and then gains less. Another defect may carry more.", "easiest_direction_less_the_perfect_crystal_eV": {"r²SCAN": -0.13, "HSE06": -0.12, "DD-PBE0": -0.12, "PBEsol": -0.11}, "agreement": "The methods agree on the sign. In r²SCAN, HSE06, DD-PBE0 and PBEsol that flux has a lower activation energy along the boundary. They span 0.02 eV, or 15% of the largest."}, "log10_rates": {"about": "The common logarithm of (kT/h) exp(−E/kT), per second, with that migration barrier as E. The prefactor is assumed, and entropies and correlation are left out, so it may be off by a few powers of ten. It's for a defect that is already there.", "at_400_C": {"easiest direction": {"r²SCAN": 2.7, "HSE06": 1.3, "DD-PBE0": 1.5, "PBEsol": 3.6, "spread": 2.3}, "perfect crystal": {"r²SCAN": 1.5, "HSE06": 0.2, "DD-PBE0": 0.3, "PBEsol": 2.5, "spread": 2.3}}, "at_1000_C": {"easiest direction": {"r²SCAN": 7.9, "HSE06": 7.2, "DD-PBE0": 7.2, "PBEsol": 8.4, "spread": 1.2}, "perfect crystal": {"r²SCAN": 7.2, "HSE06": 6.6, "DD-PBE0": 6.7, "PBEsol": 7.8, "spread": 1.2}}}}, "structures": {"of": "the O vacancy, at the boundary, relaxed in r²SCAN", "cell_A": [[10.4503, 5.3304, 0.0], [0.0, 10.6609, 0.0], [0.0, 0.0, 40.6984]], "boundary_at_z_A": 20.35, "symbols": "Zr Zr Zr Zr Zr Zr Zr Zr Zr Zr Zr Zr Zr Zr Zr Zr O O O O O O O O O O O O O O O O Zr Zr Zr Zr Zr Zr Zr Zr Zr Zr Zr Zr Zr Zr Zr Zr Zr Zr Zr Zr Zr Zr Zr Zr Zr Zr Zr Zr Zr Zr Zr Zr Zr Zr Zr Zr Zr Zr Zr Zr Zr Zr Zr Zr Zr Zr Zr Zr Zr Zr Zr Zr Zr Zr Zr Zr Zr Zr Zr Zr Zr Zr Zr Zr Zr Zr Zr Zr Zr Zr Zr Zr Zr Zr Zr Zr Zr Zr Zr Zr Zr Zr Zr Zr Zr Zr Zr Zr Zr Zr Zr Zr Zr Zr Zr Zr Zr Zr Zr Zr Zr Zr Zr Zr Zr Zr Zr Zr Zr Zr Zr Zr O O O O O O O O O O O O O O O O O O O O O O O O O O O O O O O O O O O O O O O O O O O O O O O O O O O O O O O O O O O O O O O O O O O O O O O O O O O O O O O O O O O O O O O O O O O O O O O O O O O O O O O O O O O O O O O O O O O O O O O O O O O O O O O O O O O O O O O O O O O O O O O O O O O O O O O O O O O O O O O O O O O O O O O O O O O O O O O O O O O O O O O O O O O O O O O O O O O O O O O O O O O O O O O O O O O O O O O O O O O O O O O O O O O O O O O O O O O O O O O", "lowest_form_A": [[2.4, 3.08, 1.14], [0.22, 0.42, 1.14], [2.83, 0.42, 39.56], [5.01, 3.08, 39.56], [2.4, 8.41, 1.14], [0.22, 5.75, 1.14], [2.83, 5.75, 39.56], [5.01, 8.41, 39.56], [7.62, 8.41, 1.14], [5.44, 5.75, 1.14], [8.05, 5.75, 39.56], [10.23, 8.41, 39.56], [7.62, 13.74, 1.14], [5.44, 11.08, 1.14], [8.05, 11.08, 39.56], [10.23, 13.74, 39.56], [3.93, 4.39, 0.26], [3.91, 1.72, 0.26], [1.32, 4.39, 40.44], [1.3, 1.72, 40.44], [3.93, 9.72, 0.26], [3.91, 7.06, 0.26], [1.32, 9.72, 40.44], [1.3, 7.06, 40.44], [9.15, 9.72, 0.26], [9.13, 7.06, 0.26], [6.54, 9.72, 40.44], [6.52, 7.06, 40.44], [9.15, 15.05, 0.26], [9.13, 12.38, 0.26], [6.54, 15.05, 40.44], [6.52, 12.38, 40.44], [5.0, 2.15, 3.95], [2.83, 4.81, 3.95], [0.22, 4.87, 6.23], [2.39, 2.2, 6.23], [2.83, 3.97, 9.04], [5.0, 1.31, 9.04], [2.39, 1.36, 11.31], [0.22, 4.02, 11.31], [5.0, 0.46, 14.12], [2.83, 3.13, 14.12], [0.22, 3.18, 16.4], [2.38, 0.51, 16.4], [2.83, 2.25, 19.22], [5.01, 4.92, 19.21], [2.4, 4.91, 21.5], [0.23, 2.26, 21.49], [2.84, 3.18, 24.31], [5.01, 0.51, 24.31], [2.39, 0.46, 26.58], [0.22, 3.12, 26.58], [5.01, 1.36, 29.39], [2.83, 4.02, 29.39], [0.22, 3.97, 31.66], [2.39, 1.3, 31.66], [2.83, 4.86, 34.47], [5.01, 2.2, 34.47], [2.39, 2.15, 36.74], [0.22, 4.81, 36.75], [5.0, 7.48, 3.95], [2.83, 10.14, 3.95], [0.22, 10.2, 6.23], [2.39, 7.53, 6.23], [2.83, 9.3, 9.04], [5.0, 6.64, 9.04], [2.39, 6.69, 11.31], [0.22, 9.35, 11.31], [5.0, 5.79, 14.12], [2.83, 8.46, 14.12], [0.22, 8.51, 16.4], [2.39, 5.84, 16.4], [2.83, 7.58, 19.21], [5.0, 10.24, 19.21], [2.4, 10.26, 21.49], [0.22, 7.58, 21.5], [2.83, 8.51, 24.3], [5.01, 5.85, 24.3], [2.39, 5.79, 26.58], [0.22, 8.46, 26.58], [5.01, 6.69, 29.39], [2.83, 9.35, 29.39], [0.22, 9.3, 31.66], [2.39, 6.64, 31.66], [2.83, 10.2, 34.47], [5.01, 7.53, 34.47], [2.39, 7.48, 36.74], [0.22, 10.14, 36.74], [10.23, 7.48, 3.95], [8.06, 10.14, 3.95], [5.44, 10.2, 6.23], [7.62, 7.53, 6.23], [8.06, 9.3, 9.04], [10.23, 6.64, 9.04], [7.62, 6.69, 11.31], [5.44, 9.35, 11.31], [10.23, 5.79, 14.12], [8.06, 8.46, 14.12], [5.44, 8.51, 16.39], [7.61, 5.85, 16.39], [8.06, 7.58, 19.2], [10.23, 10.24, 19.21], [7.62, 10.24, 21.49], [5.45, 7.58, 21.49], [8.06, 8.51, 24.3], [10.23, 5.84, 24.29], [7.62, 5.79, 26.58], [5.45, 8.46, 26.58], [10.23, 6.69, 29.39], [8.06, 9.35, 29.39], [5.45, 9.3, 31.66], [7.62, 6.64, 31.66], [8.06, 10.2, 34.47], [10.23, 7.53, 34.47], [7.62, 7.48, 36.74], [5.44, 10.14, 36.75], [10.23, 12.81, 3.95], [8.06, 15.48, 3.95], [5.44, 15.53, 6.23], [7.62, 12.86, 6.23], [8.06, 14.63, 9.04], [10.23, 11.97, 9.04], [7.62, 12.02, 11.31], [5.44, 14.68, 11.31], [10.23, 11.12, 14.12], [8.06, 13.79, 14.12], [5.44, 13.84, 16.4], [7.61, 11.17, 16.4], [8.05, 12.9, 19.21], [10.21, 15.56, 19.2], [7.63, 15.57, 21.49], [5.44, 12.91, 21.49], [8.06, 13.84, 24.3], [10.23, 11.17, 24.3], [7.62, 11.12, 26.58], [5.45, 13.79, 26.58], [10.23, 12.02, 29.39], [8.06, 14.68, 29.39], [5.45, 14.63, 31.66], [7.62, 11.96, 31.66], [8.06, 15.53, 34.47], [10.23, 12.86, 34.47], [7.62, 12.81, 36.75], [5.44, 15.48, 36.74], [1.73, 4.81, 2.21], [0.89, 2.14, 2.21], [3.49, 3.04, 2.89], [4.35, 0.38, 2.89], [1.34, 0.77, 4.84], [1.27, 3.43, 4.84], [3.96, 3.58, 5.34], [3.88, 0.92, 5.34], [0.87, 1.31, 7.28], [1.74, 3.97, 7.28], [3.48, 2.2, 7.98], [4.35, 4.86, 7.98], [1.27, 2.59, 9.92], [1.34, 5.25, 9.92], [3.96, 2.74, 10.43], [3.88, 0.08, 10.43], [1.74, 3.13, 12.37], [0.87, 0.46, 12.37], [4.35, 4.02, 13.07], [3.48, 1.36, 13.07], [1.27, 1.75, 15.01], [1.34, 4.41, 15.01], [3.88, 4.56, 15.51], [3.95, 1.9, 15.52], [1.7, 2.26, 17.49], [0.89, 4.94, 17.46], [3.48, 0.51, 18.15], [4.34, 3.19, 18.14], [1.31, 3.56, 20.08], [3.88, 0.94, 20.61], [3.93, 3.61, 20.61], [1.73, 3.19, 22.57], [0.89, 0.51, 22.53], [3.49, 4.96, 23.24], [4.35, 2.29, 23.25], [1.35, 1.89, 25.18], [1.27, 4.56, 25.19], [3.96, 4.41, 25.69], [3.88, 1.75, 25.7], [0.88, 1.36, 27.63], [1.74, 4.02, 27.63], [4.36, 3.13, 28.33], [3.49, 0.46, 28.33], [1.35, 2.74, 30.27], [1.27, 0.07, 30.27], [3.88, 2.59, 30.78], [3.96, 5.25, 30.78], [0.87, 2.2, 32.72], [1.74, 4.86, 32.72], [4.35, 3.97, 33.42], [3.49, 1.31, 33.42], [1.27, 0.92, 35.35], [1.34, 3.58, 35.35], [3.88, 3.43, 35.86], [3.96, 0.77, 35.86], [1.74, 0.38, 37.81], [0.88, 3.04, 37.81], [3.5, 2.14, 38.49], [4.34, 4.81, 38.49], [1.73, 10.14, 2.21], [0.89, 7.48, 2.21], [3.49, 8.38, 2.89], [4.35, 5.71, 2.89], [1.34, 6.1, 4.84], [1.27, 8.76, 4.84], [3.96, 8.91, 5.34], [3.88, 6.25, 5.34], [0.87, 6.64, 7.28], [1.74, 9.3, 7.28], [3.48, 7.53, 7.98], [4.35, 10.2, 7.98], [1.27, 7.92, 9.92], [1.34, 10.58, 9.92], [3.96, 8.07, 10.43], [3.88, 5.4, 10.43], [1.74, 8.46, 12.37], [0.87, 5.79, 12.37], [4.35, 9.35, 13.07], [3.48, 6.69, 13.06], [1.27, 7.08, 15.01], [1.34, 9.74, 15.0], [3.88, 9.89, 15.51], [3.95, 7.23, 15.51], [1.73, 7.61, 17.46], [0.87, 10.27, 17.46], [3.5, 5.86, 18.14], [4.33, 8.51, 18.14], [1.3, 6.27, 20.09], [1.32, 8.99, 20.08], [3.92, 6.27, 20.61], [3.94, 8.93, 20.61], [1.72, 8.5, 22.56], [0.88, 5.84, 22.55], [3.48, 10.29, 23.26], [4.36, 7.62, 23.24], [1.34, 7.22, 25.19], [1.27, 9.89, 25.18], [3.96, 9.74, 25.7], [3.88, 7.08, 25.7], [0.87, 6.69, 27.63], [1.74, 9.35, 27.63], [4.36, 8.46, 28.33], [3.49, 5.8, 28.33], [1.34, 8.07, 30.27], [1.27, 5.4, 30.27], [3.88, 7.92, 30.78], [3.96, 10.58, 30.78], [0.87, 7.53, 32.72], [1.74, 10.19, 32.72], [4.35, 9.3, 33.42], [3.48, 6.64, 33.42], [1.27, 6.25, 35.35], [1.34, 8.91, 35.35], [3.88, 8.76, 35.86], [3.96, 6.1, 35.86], [1.74, 5.71, 37.81], [0.88, 8.38, 37.81], [3.5, 7.48, 38.49], [4.34, 10.14, 38.49], [6.95, 10.14, 2.21], [6.11, 7.48, 2.21], [8.72, 8.38, 2.89], [9.57, 5.71, 2.89], [6.57, 6.1, 4.84], [6.49, 8.76, 4.84], [9.18, 8.91, 5.34], [9.11, 6.25, 5.34], [6.1, 6.64, 7.28], [6.96, 9.3, 7.28], [8.71, 7.53, 7.98], [9.58, 10.2, 7.98], [6.49, 7.92, 9.92], [6.57, 10.58, 9.92], [9.18, 8.07, 10.43], [9.1, 5.4, 10.43], [6.96, 8.46, 12.37], [6.1, 5.79, 12.37], [9.57, 9.35, 13.06], [8.71, 6.69, 13.06], [6.49, 7.08, 15.0], [6.57, 9.74, 15.0], [9.1, 9.89, 15.51], [9.18, 7.23, 15.51], [6.95, 7.62, 17.45], [6.1, 10.28, 17.46], [8.71, 5.85, 18.13], [9.55, 8.52, 18.13], [6.54, 6.27, 20.09], [6.54, 8.93, 20.08], [9.2, 6.26, 20.58], [9.15, 8.94, 20.6], [6.96, 8.51, 22.56], [6.12, 5.84, 22.56], [8.72, 10.27, 23.24], [9.56, 7.59, 23.25], [6.57, 7.22, 25.19], [6.49, 9.89, 25.19], [9.18, 9.74, 25.7], [9.11, 7.07, 25.7], [6.1, 6.68, 27.63], [6.97, 9.35, 27.63], [9.58, 8.46, 28.33], [8.71, 5.79, 28.33], [6.57, 8.07, 30.27], [6.5, 5.4, 30.27], [9.11, 7.92, 30.78], [9.18, 10.58, 30.78], [6.1, 7.53, 32.72], [6.97, 10.19, 32.72], [9.58, 9.3, 33.42], [8.71, 6.64, 33.42], [6.49, 6.25, 35.35], [6.57, 8.91, 35.35], [9.11, 8.76, 35.86], [9.18, 6.1, 35.86], [6.96, 5.71, 37.81], [6.1, 8.38, 37.81], [8.72, 7.48, 38.49], [9.56, 10.14, 38.49], [6.95, 15.47, 2.21], [6.11, 12.81, 2.21], [8.72, 13.71, 2.89], [9.57, 11.04, 2.89], [6.57, 11.43, 4.84], [6.49, 14.09, 4.84], [9.18, 14.24, 5.34], [9.11, 11.58, 5.34], [6.1, 11.97, 7.28], [6.96, 14.63, 7.28], [8.71, 12.86, 7.98], [9.58, 15.52, 7.98], [6.49, 13.25, 9.92], [6.57, 15.92, 9.92], [9.18, 13.4, 10.43], [9.1, 10.74, 10.43], [6.96, 13.79, 12.37], [6.1, 11.12, 12.37], [9.57, 14.68, 13.06], [8.71, 12.02, 13.06], [6.49, 12.41, 15.0], [6.57, 15.07, 15.0], [9.1, 15.22, 15.51], [9.18, 12.56, 15.51], [6.96, 12.94, 17.46], [6.1, 15.61, 17.46], [8.72, 11.17, 18.14], [9.56, 13.82, 18.14], [6.51, 11.6, 20.09], [6.54, 14.26, 20.09], [9.13, 11.6, 20.61], [9.15, 14.25, 20.61], [6.95, 13.84, 22.56], [6.1, 11.18, 22.56], [8.72, 15.6, 23.23], [9.57, 12.94, 23.24], [6.57, 12.56, 25.19], [6.5, 15.22, 25.18], [9.18, 15.07, 25.69], [9.11, 12.4, 25.69], [6.1, 12.02, 27.63], [6.97, 14.68, 27.63], [9.58, 13.79, 28.33], [8.71, 11.12, 28.33], [6.57, 13.4, 30.27], [6.5, 10.73, 30.27], [9.11, 13.25, 30.78], [9.18, 15.91, 30.78], [6.1, 12.86, 32.72], [6.97, 15.52, 32.72], [9.58, 14.63, 33.42], [8.71, 11.97, 33.42], [6.49, 11.58, 35.35], [6.57, 14.24, 35.35], [9.11, 14.09, 35.86], [9.18, 11.43, 35.86], [6.96, 11.04, 37.81], [6.1, 13.71, 37.81], [8.72, 12.81, 38.49], [9.56, 15.47, 38.49]], "top_of_the_easiest_route_A": [[2.4, 3.08, 1.14], [0.22, 0.42, 1.14], [2.83, 0.42, 39.56], [5.01, 3.08, 39.56], [2.4, 8.41, 1.14], [0.22, 5.75, 1.14], [2.83, 5.75, 39.56], [5.01, 8.41, 39.56], [7.62, 8.41, 1.14], [5.44, 5.75, 1.14], [8.05, 5.75, 39.56], [10.23, 8.41, 39.56], [7.62, 13.74, 1.14], [5.44, 11.08, 1.14], [8.05, 11.08, 39.56], [10.23, 13.74, 39.56], [3.93, 4.39, 0.26], [3.91, 1.72, 0.26], [1.32, 4.39, 40.44], [1.3, 1.72, 40.44], [3.93, 9.72, 0.26], [3.91, 7.06, 0.26], [1.32, 9.72, 40.44], [1.3, 7.06, 40.44], [9.15, 9.72, 0.26], [9.13, 7.06, 0.26], [6.54, 9.72, 40.44], [6.52, 7.06, 40.44], [9.15, 15.05, 0.26], [9.13, 12.38, 0.26], [6.54, 15.05, 40.44], [6.52, 12.38, 40.44], [5.01, 2.14, 3.95], [2.84, 4.81, 3.95], [0.23, 4.86, 6.23], [2.4, 2.19, 6.23], [2.84, 3.95, 9.04], [5.01, 1.29, 9.04], [2.4, 1.34, 11.32], [0.24, 4.0, 11.31], [5.01, 0.46, 14.1], [2.83, 3.08, 14.16], [0.27, 3.12, 16.42], [2.46, 0.39, 16.53], [2.8, 2.35, 19.28], [5.0, 4.97, 19.22], [2.39, 4.98, 21.5], [0.2, 2.28, 21.5], [2.82, 3.21, 24.3], [4.99, 0.54, 24.3], [2.38, 0.49, 26.58], [0.21, 3.15, 26.58], [5.0, 1.38, 29.39], [2.82, 4.04, 29.38], [0.21, 3.99, 31.66], [2.38, 1.32, 31.66], [2.83, 4.87, 34.47], [5.0, 2.21, 34.47], [2.39, 2.15, 36.75], [0.22, 4.82, 36.74], [5.01, 7.47, 3.95], [2.84, 10.14, 3.95], [0.23, 10.18, 6.23], [2.4, 7.52, 6.23], [2.84, 9.28, 9.04], [5.01, 6.62, 9.04], [2.4, 6.67, 11.31], [0.22, 9.34, 11.32], [5.0, 5.76, 14.12], [2.84, 8.44, 14.11], [0.19, 8.5, 16.4], [2.4, 5.85, 16.41], [2.79, 7.7, 19.19], [4.99, 10.23, 19.15], [2.38, 10.28, 21.48], [0.2, 7.62, 21.49], [2.82, 8.54, 24.29], [5.0, 5.88, 24.31], [2.38, 5.82, 26.58], [0.21, 8.48, 26.58], [5.0, 6.71, 29.38], [2.82, 9.37, 29.38], [0.21, 9.32, 31.66], [2.38, 6.65, 31.66], [2.83, 10.2, 34.47], [5.0, 7.54, 34.47], [2.39, 7.48, 36.75], [0.22, 10.15, 36.74], [10.23, 7.47, 3.95], [8.06, 10.14, 3.95], [5.45, 10.18, 6.23], [7.62, 7.52, 6.23], [8.07, 9.28, 9.04], [10.24, 6.62, 9.04], [7.63, 6.67, 11.33], [5.46, 9.33, 11.31], [10.26, 5.77, 14.16], [8.1, 8.43, 14.12], [5.47, 8.5, 16.29], [7.61, 5.83, 16.41], [8.04, 7.61, 19.21], [10.23, 10.27, 19.21], [7.6, 10.28, 21.48], [5.42, 7.61, 21.48], [8.04, 8.54, 24.3], [10.22, 5.87, 24.3], [7.61, 5.82, 26.58], [5.43, 8.48, 26.58], [10.22, 6.71, 29.38], [8.05, 9.37, 29.38], [5.44, 9.32, 31.66], [7.61, 6.65, 31.66], [8.05, 10.2, 34.47], [10.22, 7.54, 34.47], [7.62, 7.48, 36.75], [5.44, 10.15, 36.74], [10.23, 12.8, 3.95], [8.06, 15.47, 3.95], [5.45, 15.52, 6.23], [7.62, 12.85, 6.23], [8.06, 14.62, 9.04], [10.24, 11.95, 9.04], [7.63, 12.0, 11.31], [5.45, 14.66, 11.32], [10.24, 11.1, 14.13], [8.06, 13.77, 14.12], [5.43, 13.82, 16.42], [7.62, 11.15, 16.39], [8.03, 12.92, 19.23], [10.2, 15.6, 19.21], [7.6, 15.61, 21.49], [5.44, 12.93, 21.48], [8.04, 13.87, 24.3], [10.21, 11.2, 24.3], [7.6, 11.15, 26.58], [5.43, 13.81, 26.58], [10.22, 12.04, 29.38], [8.05, 14.7, 29.38], [5.44, 14.65, 31.66], [7.61, 11.98, 31.66], [8.05, 15.54, 34.47], [10.22, 12.87, 34.47], [7.62, 12.82, 36.75], [5.44, 15.48, 36.74], [1.73, 4.81, 2.21], [0.89, 2.14, 2.21], [3.49, 3.04, 2.89], [4.35, 0.38, 2.89], [1.35, 0.76, 4.84], [1.27, 3.42, 4.84], [3.96, 3.57, 5.35], [3.89, 0.91, 5.35], [0.88, 1.29, 7.29], [1.74, 3.96, 7.29], [3.5, 2.19, 7.98], [4.36, 4.85, 7.98], [1.28, 2.57, 9.93], [1.36, 5.24, 9.92], [3.96, 2.72, 10.44], [3.89, 0.06, 10.43], [1.74, 3.1, 12.39], [0.9, 0.43, 12.39], [4.35, 3.99, 13.08], [3.5, 1.35, 13.07], [1.29, 1.7, 15.04], [1.34, 4.37, 15.03], [3.87, 4.55, 15.52], [3.96, 1.85, 15.56], [1.81, 2.19, 17.49], [0.96, 4.89, 17.5], [4.29, 3.24, 18.16], [1.27, 0.98, 20.08], [1.31, 3.66, 20.11], [3.86, 0.97, 20.53], [3.94, 3.67, 20.64], [1.72, 3.22, 22.56], [0.87, 0.55, 22.55], [3.47, 4.99, 23.26], [4.32, 2.31, 23.23], [1.33, 1.92, 25.18], [1.25, 4.59, 25.18], [3.94, 4.44, 25.7], [3.87, 1.77, 25.69], [0.86, 1.38, 27.63], [1.73, 4.04, 27.63], [4.34, 3.15, 28.33], [3.48, 0.48, 28.33], [1.34, 2.76, 30.27], [1.26, 0.09, 30.27], [3.87, 2.6, 30.78], [3.95, 5.27, 30.78], [0.87, 2.21, 32.72], [1.73, 4.88, 32.72], [4.35, 3.98, 33.42], [3.48, 1.32, 33.42], [1.26, 0.92, 35.35], [1.34, 3.59, 35.35], [3.88, 3.44, 35.86], [3.95, 0.77, 35.86], [1.73, 0.38, 37.81], [0.88, 3.05, 37.81], [3.5, 2.15, 38.49], [4.34, 4.81, 38.49], [1.73, 10.14, 2.21], [0.89, 7.47, 2.21], [3.49, 8.37, 2.89], [4.35, 5.71, 2.89], [1.35, 6.09, 4.84], [1.27, 8.75, 4.84], [3.96, 8.9, 5.35], [3.89, 6.24, 5.35], [0.88, 6.62, 7.29], [1.74, 9.29, 7.29], [3.5, 7.52, 7.98], [4.36, 10.18, 7.98], [1.27, 7.9, 9.92], [1.35, 10.57, 9.93], [3.97, 8.05, 10.43], [3.89, 5.38, 10.44], [1.74, 8.43, 12.37], [0.89, 5.76, 12.38], [4.36, 9.33, 13.04], [3.49, 6.66, 13.07], [1.28, 7.03, 15.01], [1.36, 9.69, 15.04], [3.92, 9.87, 15.44], [3.96, 7.23, 15.52], [1.7, 7.61, 17.45], [0.77, 10.32, 17.43], [3.61, 6.04, 18.09], [3.4, 9.77, 18.07], [1.3, 6.34, 20.07], [1.27, 8.99, 20.1], [3.88, 6.31, 20.6], [3.91, 8.93, 20.62], [1.71, 8.55, 22.56], [0.86, 5.88, 22.55], [3.48, 10.31, 23.23], [4.33, 7.64, 23.24], [1.33, 7.25, 25.18], [1.25, 9.92, 25.19], [3.94, 9.77, 25.69], [3.87, 7.1, 25.7], [0.86, 6.71, 27.63], [1.73, 9.38, 27.63], [4.34, 8.48, 28.33], [3.47, 5.81, 28.33], [1.34, 8.09, 30.27], [1.26, 5.42, 30.27], [3.87, 7.94, 30.78], [3.95, 10.6, 30.78], [0.87, 7.54, 32.72], [1.73, 10.21, 32.72], [4.34, 9.31, 33.42], [3.48, 6.65, 33.42], [1.26, 6.26, 35.35], [1.34, 8.92, 35.35], [3.88, 8.77, 35.86], [3.95, 6.1, 35.86], [1.73, 5.71, 37.81], [0.88, 8.38, 37.81], [3.5, 7.48, 38.49], [4.34, 10.14, 38.49], [6.95, 10.14, 2.21], [6.11, 7.47, 2.21], [8.72, 8.37, 2.89], [9.57, 5.71, 2.89], [6.57, 6.09, 4.84], [6.5, 8.75, 4.84], [9.19, 8.9, 5.34], [9.11, 6.24, 5.35], [6.11, 6.62, 7.29], [6.97, 9.29, 7.29], [8.72, 7.52, 7.98], [9.58, 10.18, 7.98], [6.51, 7.9, 9.92], [6.58, 10.57, 9.91], [9.2, 8.05, 10.43], [9.12, 5.39, 10.44], [6.98, 8.43, 12.37], [6.11, 5.76, 12.38], [9.59, 9.34, 13.06], [8.74, 6.66, 13.08], [6.5, 7.06, 14.99], [6.6, 9.71, 14.99], [9.13, 9.87, 15.53], [9.2, 7.21, 15.53], [6.89, 7.6, 17.47], [6.05, 10.21, 17.42], [8.68, 5.87, 18.15], [9.58, 8.51, 18.15], [6.51, 6.31, 20.09], [6.55, 8.98, 20.08], [9.11, 6.3, 20.62], [9.15, 8.97, 20.61], [6.93, 8.54, 22.55], [6.09, 5.88, 22.56], [8.7, 10.3, 23.24], [9.56, 7.64, 23.24], [6.55, 7.26, 25.19], [6.48, 9.92, 25.19], [9.16, 9.77, 25.69], [9.09, 7.1, 25.69], [6.09, 6.71, 27.63], [6.95, 9.38, 27.63], [9.56, 8.48, 28.33], [8.7, 5.81, 28.33], [6.56, 8.09, 30.27], [6.48, 5.42, 30.27], [9.1, 7.94, 30.78], [9.17, 10.6, 30.78], [6.09, 7.54, 32.72], [6.96, 10.21, 32.72], [9.57, 9.31, 33.42], [8.7, 6.65, 33.42], [6.49, 6.26, 35.35], [6.56, 8.92, 35.35], [9.1, 8.77, 35.86], [9.18, 6.1, 35.86], [6.96, 5.71, 37.81], [6.1, 8.38, 37.81], [8.72, 7.48, 38.49], [9.56, 10.14, 38.49], [6.95, 15.47, 2.21], [6.11, 12.8, 2.21], [8.72, 13.7, 2.89], [9.57, 11.04, 2.89], [6.57, 11.42, 4.84], [6.5, 14.08, 4.84], [9.18, 14.23, 5.35], [9.11, 11.57, 5.35], [6.1, 11.95, 7.29], [6.97, 14.62, 7.29], [8.72, 12.85, 7.99], [9.58, 15.51, 7.99], [6.5, 13.23, 9.93], [6.58, 15.9, 9.93], [9.19, 13.38, 10.44], [9.12, 10.72, 10.43], [6.97, 13.77, 12.37], [6.12, 11.1, 12.36], [9.59, 14.66, 13.08], [8.72, 12.0, 13.07], [6.5, 12.38, 15.01], [6.56, 15.04, 15.02], [9.09, 15.2, 15.51], [9.17, 12.53, 15.52], [6.93, 12.9, 17.47], [6.11, 15.58, 17.47], [8.72, 11.17, 18.14], [9.54, 13.85, 18.15], [6.52, 11.65, 20.11], [6.53, 14.3, 20.08], [9.14, 11.63, 20.6], [9.13, 14.29, 20.62], [6.93, 13.87, 22.56], [6.09, 11.21, 22.56], [8.7, 15.64, 23.24], [9.55, 12.97, 23.24], [6.55, 12.58, 25.18], [6.48, 15.25, 25.19], [9.17, 15.1, 25.69], [9.09, 12.43, 25.69], [6.09, 12.04, 27.63], [6.95, 14.71, 27.63], [9.57, 13.81, 28.33], [8.7, 11.14, 28.33], [6.56, 13.42, 30.27], [6.48, 10.75, 30.27], [9.1, 13.26, 30.78], [9.17, 15.93, 30.78], [6.09, 12.87, 32.72], [6.96, 15.54, 32.72], [9.57, 14.64, 33.42], [8.7, 11.98, 33.42], [6.49, 11.59, 35.35], [6.56, 14.25, 35.35], [9.1, 14.1, 35.86], [9.18, 11.43, 35.86], [6.96, 11.04, 37.81], [6.1, 13.71, 37.81], [8.72, 12.81, 38.49], [9.56, 15.47, 38.49]]}, "notes_on_the_results": {"doubts": ["For the O vacancy, at the boundary: in r²SCAN, HSE06, DD-PBE0 and PBEsol, its highest point along [010] has an electron or hole that is spread over the host, so the defect's own charge there isn't the cell's, and its energy depends on the cell's size.", "For the O vacancy, at the boundary: the final single point at its highest point along [001] is magnetic, which lowers it by 0.12 eV in r²SCAN, 0.15 eV in HSE06 and 0.15 eV in DD-PBE0, and it wasn't relaxed in that state.", "For the O vacancy, in the perfect crystal: the final single point at its highest point in any direction is magnetic, which lowers it by 0.13 eV in r²SCAN, 0.13 eV in HSE06 and 0.14 eV in DD-PBE0, and it wasn't relaxed in that state."]}, "run_times": ["search for forms and paths on the learned potential PET-MAD (383 atoms): 1,715 s on 16 vCPUs (AMD EPYC).", "r²SCAN relaxations of forms, paths and saddles in the DFT code, 6 runs (383 atoms): 48 to 271 s each on one H100.", "search for forms and paths on the learned potential PET-MAD, 9 runs (239 to 383 atoms): 4 to 1,104 s each on 8 vCPUs (AMD EPYC, Intel Xeon).", "force constants on the learned potential PET-MAD, from which DFT's optimiser starts, 3 runs (383 atoms): 126 to 185 s each on 8 vCPUs (AMD EPYC, Intel Xeon).", "r²SCAN single point, with a search for lower electronic states, in the DFT code, 7 runs (383 to 384 atoms): 44 to 220 s each on one H100.", "HSE06 stresses of the perfect crystal, for its lattice, in the DFT code (12 atoms): 40 s on 16 vCPUs (AMD EPYC).", "HSE06 single point, with a search for lower electronic states, in the DFT code, 5 runs (383 to 384 atoms): 142 to 596 s each on one H100.", "r²SCAN electronic permittivity of the perfect crystal (12 atoms): 41 s on 16 vCPUs (AMD EPYC).", "DD-PBE0 stresses of the perfect crystal, for its lattice, in the DFT code (12 atoms): 44 s on 16 vCPUs (AMD EPYC).", "DD-PBE0 single point, with a search for lower electronic states, in the DFT code, 5 runs (383 to 384 atoms): 180 to 973 s each on one H100.", "PBEsol stresses of the perfect crystal, for its lattice, in the DFT code (12 atoms): 12 s on 16 vCPUs (AMD EPYC).", "PBEsol single point, with a search for lower electronic states, in the DFT code, 5 runs (383 to 384 atoms): 25 to 174 s each on one H100.", "r²SCAN band edges of the perfect crystal (12 atoms): 7 s on 16 vCPUs (Intel Xeon).", "HSE06 band edges of the perfect crystal (12 atoms): 17 s on 16 vCPUs (AMD EPYC).", "DD-PBE0 band edges of the perfect crystal (12 atoms): 18 s on 16 vCPUs (AMD EPYC).", "PBEsol band edges of the perfect crystal (12 atoms): 7 s on 16 vCPUs (AMD EPYC).", "r²SCAN relaxations of forms, paths and saddles in the DFT code, 4 runs (239 atoms): 234 to 2,410 s each on 16 vCPUs (AMD EPYC, Intel Xeon).", "r²SCAN single point, with a search for lower electronic states, in the DFT code, 4 runs (239 to 240 atoms): 30 to 65 s each on one H200.", "HSE06 single point, with a search for lower electronic states, in the DFT code, 3 runs (239 to 240 atoms): 57 to 226 s each on one H200.", "DD-PBE0 single point, with a search for lower electronic states, in the DFT code, 3 runs (239 to 240 atoms): 66 to 266 s each on one H200.", "PBEsol single point, with a search for lower electronic states, in the DFT code, 3 runs (239 to 240 atoms): 16 to 65 s each on one H200."]}